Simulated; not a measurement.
{"series": "Paramagnetic pairs with a vacancy of O in rutile TiO₂, at the charge -1", "what_changes": "its partner (a small v is a vacancy)", "about": "These values are gathered from the members' own records, and the series may have further members that aren't given here. A pair of members is compared in the methods that have both. The methods disagree on it if two put it in opposite orders, each by more than any stated margin, and it's otherwise too close to tell if one is within that margin. Signs are counted likewise. A percentage is null where the mean size is within the margin. Agreement between methods doesn't show that they're right.", "quantities": [{"quantity": "the principal hyperfine coupling of ¹⁷O, for the shell and along the axis where it's largest in HSE06, in MHz", "methods_and_checks": ["These are calculated by DFT in VASP, in HSE06, a dielectric-dependent PBE0, r²SCAN and PBEsol, all at HSE06's static structure, with no spin–orbit coupling. Even in the hybrids, a small isotropic part can be off by tens of per cent or more for that reason, as each record's tests on radicals show. Each cell has one k-point. For the same spin density a coupling goes as 1/S. Against measured couplings, HSE06's median error in size was 7% for nuclei other than transition-metal guests' own, which passed our check, and 39% for those, which missed it: d³ and d⁵ ions were too small, and the d⁷ and d⁸ ions of Co, Ni and Cu too large."], "members": [{"member": "Mg_Ti, S = 1/2", "note": "the PAW file's error in its metal's a is large", "HSE06": 8.06, "DD-PBE0": 7.46, "r²SCAN": 5.06, "PBEsol": 5.11}, {"member": "v_Ti, S = 1/2", "note": "never the lowest charge", "HSE06": -299.0, "DD-PBE0": -275.0, "r²SCAN": -332.0, "PBEsol": -205.0}], "agreement": {"margin": 1.0, "all methods": {"on_each_member's_sign": {"agree": 2, "disagree": 0}, "on_each_pair's_order": {"agree": 1, "disagree": 0}}, "DD-PBE0 against HSE06": {"on_each_member's_sign": {"agree": 2, "disagree": 0}, "on_each_pair's_order": {"agree": 1, "disagree": 0}, "mean_difference": 11.7, "mean_absolute_difference_as_percent_of_the_mean_size": 8.0, "mean_absolute_difference_in_changes_between_members_as_percent_of_their_mean_size": 8.0}, "r²SCAN against HSE06": {"on_each_member's_sign": {"agree": 2, "disagree": 0}, "on_each_pair's_order": {"agree": 1, "disagree": 0}, "mean_difference": -18.0, "mean_absolute_difference_as_percent_of_the_mean_size": 11.7, "mean_absolute_difference_in_changes_between_members_as_percent_of_their_mean_size": 9.8}, "PBEsol against HSE06": {"on_each_member's_sign": {"agree": 2, "disagree": 0}, "on_each_pair's_order": {"agree": 1, "disagree": 0}, "mean_difference": 45.5, "mean_absolute_difference_as_percent_of_the_mean_size": 31.6, "mean_absolute_difference_in_changes_between_members_as_percent_of_their_mean_size": 31.6}}}, {"quantity": "the principal hyperfine coupling of ⁴⁷Ti, for the shell and along the axis where it's largest in HSE06, in MHz", "methods_and_checks": ["These are calculated by DFT in VASP, in HSE06, a dielectric-dependent PBE0, r²SCAN and PBEsol, all at HSE06's static structure, with no spin–orbit coupling. Even in the hybrids, a small isotropic part can be off by tens of per cent or more for that reason, as each record's tests on radicals show. Each cell has one k-point. For the same spin density a coupling goes as 1/S. Against measured couplings, HSE06's median error in size was 7% for nuclei other than transition-metal guests' own, which passed our check, and 39% for those, which missed it: d³ and d⁵ ions were too small, and the d⁷ and d⁸ ions of Co, Ni and Cu too large."], "members": [{"member": "Mg_Ti, S = 1/2", "note": "the PAW file's error in its metal's a is large", "HSE06": 59.1, "DD-PBE0": 44.5, "r²SCAN": 25.4, "PBEsol": 23.8}, {"member": "v_Ti, S = 1/2", "note": "never the lowest charge", "HSE06": 4.85, "DD-PBE0": 4.16, "r²SCAN": 7.03, "PBEsol": 3.29}], "agreement": {"margin": 1.0, "all methods": {"on_each_member's_sign": {"agree": 2, "disagree": 0}, "on_each_pair's_order": {"agree": 1, "disagree": 0}}, "DD-PBE0 against HSE06": {"on_each_member's_sign": {"agree": 2, "disagree": 0}, "on_each_pair's_order": {"agree": 1, "disagree": 0}, "mean_difference": -7.65, "mean_absolute_difference_as_percent_of_the_mean_size": 23.9, "mean_absolute_difference_in_changes_between_members_as_percent_of_their_mean_size": 25.6}, "r²SCAN against HSE06": {"on_each_member's_sign": {"agree": 2, "disagree": 0}, "on_each_pair's_order": {"agree": 1, "disagree": 0}, "mean_difference": -15.8, "mean_absolute_difference_as_percent_of_the_mean_size": 56.1, "mean_absolute_difference_in_changes_between_members_as_percent_of_their_mean_size": 66.1}, "PBEsol against HSE06": {"on_each_member's_sign": {"agree": 2, "disagree": 0}, "on_each_pair's_order": {"agree": 1, "disagree": 0}, "mean_difference": -18.4, "mean_absolute_difference_as_percent_of_the_mean_size": 57.6, "mean_absolute_difference_in_changes_between_members_as_percent_of_their_mean_size": 62.2}}}]}